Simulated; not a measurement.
{"material": "P-4m2 Si₃Ge(112) [diamond structure (110)] on F-43m SiC(110)", "family": "junctions of semiconductors and insulators", "design": {"substrate": "SiC", "film": "Si3Ge", "fit": 1}, "method": "One abrupt interface between two stoichiometric slabs in vacuum, at 0 K, with the film strained to the substrate. Indices are on the axes of each space group's standard setting. Each crystal was relaxed beforehand in r²SCAN+rVV10 in VASP. The learned potential PET-MAD ranked its faces and endings, and with D3 chose the arrangement, and but for magnetic metals and some other magnets set the film's thinning and inner displacements and each slab's far face, which DFT holds as they are. r²SCAN+rVV10 in our DFT code (PAW, 480 eV, dipole correction) relaxed up to 6 Å on each side of the interface, and the same atoms of each slab alone, for up to three pairs of endings. The values are those of the pair with the highest work of separation less the cost of its two cuts, which is the potential's less what the bare slabs gain in DFT. Band edges are those of the unstrained bulk crystals in HSE06, plus any spin–orbit shift from r²SCAN in VASP, lined up by the atoms' potentials in each slab's middle, and followed to the interface along any field there.", "check_against_measurements": {"summary": "The valence offsets were compared with published measurements on 103 pairs, whatever face was measured, and the conduction offsets on 40, many of them derived from measured gaps. They were 0.91 and 0.93 eV off (root mean square). Half of the valence offsets were within 0.38 eV, but 19 missed by over 1 eV, and the worst by 3.9 eV. Sorted afterwards, those with a face that is said to be made neutral by a partly filled plane, or with a warning of a field, did no better than predicting no change, and those with a gap of over 6 eV were about 1.2 eV off. The work and the dipole are unchecked. About a fifth of the library was added after this comparison: most of its magnets, ordered alloys and semimetals, every crystal of over 24 atoms, and those with Pr, Nd or a noble gas.", "properties": {"valence offset": {"bar": "missed, with a mean error in a change of 0.92 eV, against a bar of 0.35 and 1.76 for predicting no change", "least_change_taken_as_resolved": "0.95 eV"}, "conduction offset": {"bar": "missed, with a mean error in a change of 0.70 eV, against a bar of 0.35 and 1.42 for predicting no change", "least_change_taken_as_resolved": "0.95 eV"}}}, "known_limit": "Our DFT code often warns that a k-mesh, which is shifted off Γ, lacks the crystal's symmetry. For 107 bulk crystals with that warning, the HSE06 gaps were within 0.1 eV of VASP's. Its effect on the slabs is untested.", "warnings": ["Si₃Ge is a small ordered cell, which stands for a crystal whose mixed atoms are usually disordered. Its gap and band edges may differ from a random one's by a few tenths of an eV.", "Nothing tests how far the two crystals would react in time, or whether this interface could be grown. Other faces, endings or oxygen contents can give very different values."], "caution": "Some of these results are doubtful; see the notes after them.", "substrate": {"formula": "SiC", "space_group": "F-43m", "lattice_lengths_A": [4.35, 4.35, 4.35], "face": "(110)", "cells_in_the_ending": 1, "outer_planes_before_relaxing": "SiC, SiC at 1.5 Å", "on_the_relaxed_bare_face": "each element's outermost atom lies at a depth of 0.0 Å for C and 0.2 Å for Si", "hse06_gap_eV": 2.22, "r2scan_rvv10_gap_without_spin_orbit_coupling_eV": 1.68, "spin_orbit_coupling_included": false, "bare_ionisation_energy_eV": 6.72, "bare_electron_affinity_eV": 4.49}, "film": {"formula": "Si3Ge", "space_group": "P-4m2", "lattice_lengths_A": [3.868, 3.868, 5.496], "face": "(112)", "cells_in_the_ending": 1, "outer_planes_before_relaxing": "Si₃Ge, Si₃Ge at 2.0 Å", "on_the_relaxed_bare_face": "each element's outermost atom lies at a depth of 0.0 Å for Ge and 0.2 Å for Si", "note": "The lattice lengths are the unstrained crystal's, and the bare levels the strained film's.", "hse06_gap_eV": 0.82, "r2scan_rvv10_gap_without_spin_orbit_coupling_eV": 0.47, "spin_orbit_coupling_included": true, "bare_ionisation_energy_eV": 5.22, "bare_electron_affinity_eV": 4.4}, "fit": "1 cell of Si₃Ge(112) on 3 of SiC(110), with [1-10] along [1-1-2], in 40.1 Å² and 124 atoms; the film is strained by −2.6% and −2.8% in the plane and +1.8% along its normal", "values": {"valence_offset_eV": 1.67, "conduction_offset_eV": 0.27, "work_of_separation_J_per_m2": 3.29, "shortest_distance_across_A": 1.88, "interface_dipole_eV": 0.18, "alignment": "staggered (type II), with the lower conduction edge in SiC and the higher valence edge in Si₃Ge"}, "standard_errors": {}, "definitions": {"valence_offset_eV": "The film's valence edge less the substrate's.", "conduction_offset_eV": "The film's conduction edge less the substrate's.", "work_of_separation_J_per_m2": "The energy to part the interface into two relaxed slabs, with the film still strained.", "shortest_distance_across_A": "The shortest distance between an atom of the substrate and one of the film.", "interface_dipole_eV": "How far joining raises the film's levels against the substrate's, from where a common vacuum level puts them."}, "search": ["the learned potential PET-MAD, with D3's dispersion, relaxed 32 placings, and has a work of separation of 3.14 J/m² for this one", "SiC ends, before relaxing and in one cell of its face, in SiC, SiC at 1.5 Å", "Si₃Ge ends, before relaxing and in one cell of its face, in Si₃Ge, Si₃Ge at 2.0 Å", "Si₃Ge's indices are on its ordered cell's axes, and its (112) is the (110) face of its parent diamond structure", "the far face of Si₃Ge, away from the interface, is capped with hydrogen, which the count of atoms includes"], "other_endings": [], "bonding": "shortest distance across 1.88 Å (Si–C, the film's atom first); contacts within 1.17 times their covalent radii and 0.7 Å of both atoms' shortest: Si–C 7.5 per nm² at 1.88–1.98 Å, Ge–Si 2.5 per nm² at 2.29 Å, Si–Si 5.0 per nm² at 2.46–2.53 Å", "structure": {"cell_A": [[3.076, 4.35, 0.0], [-6.152, 4.35, 0.0], [0.0, 0.0, 56.0]], "symbols": "Si C Si C Si C Si C Si C Si C Si C Si C Si C Si C Si C Si C Si C Si C Si C Si C Si C Si C Si C Si C Si C Si C Si C Si C Si C Si C Si C Si C Si C Si C Si C Si C Si C Si C Si C Si C Si Ge Si Si Si Ge Si Si Si Ge Si Si Si Ge Si Si Si Ge Si Si Si Ge Si Si Si Ge Si Si Si Ge Si Si Si Ge Si Si Si Ge Si Si Si Ge Si Si Si Ge Si Si H H H H", "substrate_atoms": 72, "positions_from_the_learned_potential_A": [[-1.54, 6.3, 7.52], [-3.08, 5.48, 7.29], [-3.08, 4.35, 8.75], [-4.62, 3.29, 8.79], [-1.54, 6.52, 10.36], [-3.08, 5.43, 10.34], [-3.08, 4.35, 11.88], [-4.62, 3.27, 11.88], [-1.54, 6.53, 13.42], [-3.08, 5.44, 13.42], [-3.08, 4.35, 14.95], [-1.54, 7.61, 14.95], [-1.54, 6.53, 16.49], [-3.08, 5.44, 16.49], [-3.08, 4.35, 18.03], [-1.54, 7.61, 18.03], [-1.54, 6.53, 19.56], [-3.07, 5.44, 19.56], [-3.07, 4.35, 21.08], [-4.61, 3.27, 21.1], [-1.52, 6.51, 22.61], [-3.09, 5.48, 22.58], [-3.16, 4.45, 24.12], [-1.48, 7.54, 24.17], [-4.62, 6.3, 7.52], [-0.0, 1.13, 7.29], [-0.0, 0.0, 8.75], [1.54, 3.29, 8.79], [-4.62, 6.52, 10.36], [-0.0, 1.08, 10.34], [-0.0, 0.0, 11.88], [1.54, 3.27, 11.88], [-4.61, 6.53, 13.42], [0.0, 1.09, 13.42], [-6.15, 4.35, 14.95], [1.54, 3.26, 14.95], [1.54, 2.18, 16.49], [0.0, 1.09, 16.49], [-6.15, 4.35, 18.03], [1.54, 3.26, 18.03], [-4.62, 6.52, 19.56], [-0.0, 1.08, 19.58], [3.07, 4.34, 21.11], [1.52, 3.26, 21.1], [1.5, 2.16, 22.63], [-0.02, 1.05, 22.68], [-3.09, 8.54, 24.17], [1.5, 3.17, 24.24], [-1.54, 1.95, 7.52], [-0.0, 5.48, 7.29], [-0.0, 4.35, 8.75], [-1.54, 3.29, 8.79], [-1.54, 2.17, 10.36], [-0.0, 5.43, 10.34], [-0.0, 4.35, 11.88], [-1.54, 3.27, 11.88], [-1.54, 2.18, 13.42], [0.0, 5.44, 13.42], [0.0, 4.35, 14.95], [-1.54, 3.26, 14.95], [-1.54, 2.18, 16.49], [0.0, 5.44, 16.49], [0.0, 4.35, 18.03], [-1.54, 3.26, 18.03], [-1.53, 2.18, 19.57], [0.0, 5.44, 19.56], [0.01, 4.36, 21.09], [-1.53, 3.27, 21.11], [-1.52, 2.21, 22.67], [0.04, 5.45, 22.62], [-0.01, 4.43, 24.19], [-1.56, 3.44, 24.15], [-1.34, 6.27, 47.53], [-3.67, 6.3, 47.51], [-0.58, 4.09, 47.5], [1.73, 4.17, 47.49], [-1.33, 3.03, 45.56], [-3.68, 3.01, 45.55], [-0.59, 0.84, 45.53], [-4.43, 5.25, 45.53], [1.76, 4.11, 43.59], [-0.59, 4.11, 43.58], [-3.67, 6.27, 43.57], [-1.36, 6.33, 43.56], [-4.39, 5.19, 41.62], [-0.59, 0.85, 41.61], [-3.66, 3.0, 41.6], [-1.35, 3.07, 41.6], [-1.32, 6.29, 39.65], [-3.67, 6.3, 39.64], [-0.6, 4.1, 39.63], [1.71, 4.17, 39.62], [-1.33, 3.03, 37.67], [-3.68, 3.04, 37.67], [-0.6, 0.84, 37.66], [-4.45, 5.26, 37.65], [1.74, 4.12, 35.7], [-0.61, 4.13, 35.69], [-3.69, 6.28, 35.68], [-1.38, 6.35, 35.67], [-4.42, 5.21, 33.73], [-0.61, 0.87, 33.72], [-3.69, 3.02, 33.71], [-1.38, 3.09, 33.7], [-1.35, 6.31, 31.75], [-3.7, 6.32, 31.75], [-0.62, 4.12, 31.74], [1.69, 4.19, 31.73], [-1.32, 3.07, 29.78], [-3.67, 3.04, 29.74], [-0.62, 0.89, 29.84], [-4.47, 5.26, 29.72], [1.75, 4.19, 27.9], [-0.66, 4.07, 27.74], [-3.67, 6.39, 27.82], [-1.41, 6.29, 27.78], [-4.21, 6.12, 25.55], [-0.21, 0.97, 26.16], [-0.74, 6.41, 25.57], [-1.62, 2.77, 25.89], [-0.79, 7.02, 48.7], [-4.25, 5.53, 48.71], [-1.07, 3.34, 48.69], [2.26, 4.92, 48.67]], "relaxed_positions_A": [[-1.54, 6.3, 7.52], [-3.08, 5.48, 7.29], [-3.08, 4.35, 8.75], [-4.62, 3.29, 8.79], [-1.54, 6.52, 10.36], [-3.08, 5.43, 10.34], [-3.08, 4.35, 11.88], [-4.62, 3.27, 11.88], [-1.54, 6.53, 13.42], [-3.08, 5.44, 13.42], [-3.08, 4.35, 14.95], [-1.54, 7.61, 14.95], [-1.54, 6.53, 16.49], [-3.08, 5.44, 16.49], [-3.08, 4.35, 18.03], [-1.54, 7.61, 18.03], [-1.54, 6.53, 19.56], [-3.08, 5.44, 19.56], [-3.07, 4.35, 21.09], [-4.61, 3.27, 21.1], [-1.51, 6.51, 22.62], [-3.09, 5.48, 22.58], [-3.16, 4.45, 24.13], [-1.48, 7.53, 24.18], [-4.62, 6.3, 7.52], [-0.0, 1.13, 7.29], [-0.0, 0.0, 8.75], [1.54, 3.29, 8.79], [-4.62, 6.52, 10.36], [-0.0, 1.08, 10.34], [-0.0, 0.0, 11.88], [1.54, 3.27, 11.88], [-4.61, 6.53, 13.42], [0.0, 1.09, 13.42], [-6.15, 4.35, 14.95], [1.54, 3.26, 14.95], [1.54, 2.18, 16.49], [0.0, 1.09, 16.49], [-6.15, 4.35, 18.03], [1.54, 3.26, 18.03], [-4.62, 6.52, 19.57], [-0.0, 1.08, 19.58], [3.06, 4.34, 21.12], [1.52, 3.25, 21.11], [1.5, 2.15, 22.64], [-0.01, 1.04, 22.69], [-3.09, 8.54, 24.2], [1.5, 3.16, 24.25], [-1.54, 1.95, 7.52], [-0.0, 5.48, 7.29], [-0.0, 4.35, 8.75], [-1.54, 3.29, 8.79], [-1.54, 2.17, 10.36], [-0.0, 5.43, 10.34], [-0.0, 4.35, 11.88], [-1.54, 3.27, 11.88], [-1.54, 2.18, 13.42], [0.0, 5.44, 13.42], [0.0, 4.35, 14.95], [-1.54, 3.26, 14.95], [-1.54, 2.18, 16.49], [0.0, 5.44, 16.49], [0.0, 4.35, 18.03], [-1.54, 3.26, 18.03], [-1.54, 2.18, 19.58], [0.0, 5.44, 19.57], [0.01, 4.36, 21.1], [-1.53, 3.27, 21.12], [-1.53, 2.2, 22.69], [0.04, 5.45, 22.63], [-0.01, 4.43, 24.22], [-1.56, 3.43, 24.17], [-1.3, 6.29, 47.55], [-3.64, 6.31, 47.53], [-0.54, 4.11, 47.52], [1.76, 4.18, 47.51], [-1.29, 3.04, 45.58], [-3.65, 3.03, 45.57], [-0.56, 0.85, 45.55], [-4.4, 5.26, 45.55], [1.79, 4.13, 43.61], [-0.56, 4.13, 43.6], [-3.63, 6.29, 43.59], [-1.33, 6.35, 43.58], [-4.36, 5.21, 41.64], [-0.55, 0.87, 41.63], [-3.63, 3.02, 41.62], [-1.32, 3.09, 41.61], [-1.29, 6.3, 39.66], [-3.64, 6.31, 39.66], [-0.56, 4.11, 39.65], [1.75, 4.18, 39.64], [-1.3, 3.05, 37.69], [-3.64, 3.05, 37.68], [-0.57, 0.86, 37.68], [-4.41, 5.28, 37.67], [1.77, 4.14, 35.72], [-0.58, 4.15, 35.71], [-3.65, 6.3, 35.7], [-1.34, 6.37, 35.69], [-4.39, 5.23, 33.74], [-0.58, 0.89, 33.74], [-3.66, 3.04, 33.73], [-1.35, 3.11, 33.72], [-1.32, 6.32, 31.77], [-3.67, 6.33, 31.76], [-0.59, 4.13, 31.75], [1.72, 4.2, 31.75], [-1.28, 3.1, 29.79], [-3.62, 3.05, 29.77], [-0.61, 0.91, 29.84], [-4.46, 5.25, 29.75], [1.76, 4.2, 27.92], [-0.65, 4.09, 27.72], [-3.65, 6.39, 27.85], [-1.39, 6.32, 27.82], [-4.2, 6.13, 25.6], [-0.18, 0.96, 26.19], [-0.76, 6.42, 25.6], [-1.62, 2.75, 25.91], [-0.76, 7.04, 48.72], [-4.22, 5.55, 48.73], [-1.04, 3.36, 48.71], [2.29, 4.93, 48.69]], "largest_force_eV_per_A": 0.024}, "notes_on_the_results": {"warnings": ["Alone, the slab of SiC has states deep in its gap, as a face that isn't fully reconstructed does. Its bare levels, the dipole and the work may therefore be far from a real surface's, and so may the line-up where the crystals hardly bond.", "Alone, the slab of Si₃Ge has states deep in its gap, as a face that isn't fully reconstructed does. Its bare levels, the dipole and the work may therefore be far from a real surface's, and so may the line-up where the crystals hardly bond."]}, "run_times": ["structure search with the learned potential PET-MAD and D3 (124 atoms): 553 s on 16 vCPUs (AMD EPYC).", "r²SCAN+rVV10 potentials and edges of a bulk crystal in our DFT code, 2 runs (2 to 4 atoms): 4 to 6 s each on 16 vCPUs (AMD EPYC, Intel Xeon).", "HSE06 band edges of a bulk crystal in our DFT code, 2 runs (2 to 4 atoms): 7 to 8 s each on 16 vCPUs (AMD EPYC, Intel Xeon).", "r²SCAN+rVV10 relaxation of a slab in our DFT code, 3 runs (52 to 124 atoms): 46 to 208 s each on 16 vCPUs (AMD EPYC, Intel Xeon).", "r²SCAN+rVV10 single point of a slab in our DFT code, 3 runs (52 to 124 atoms): 28 to 98 s each on 16 vCPUs (AMD EPYC)."]}